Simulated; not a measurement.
{"material": "Amm2 KNbO₃(100) on Cmc2₁ SrBi₂Ta₂O₉(100)", "family": "junctions of semiconductors and insulators", "design": {"substrate": "SrBi2Ta2O9", "film": "KNbO3", "fit": 1}, "method": "One abrupt interface between two stoichiometric slabs in vacuum, at 0 K, with the film strained to the substrate. The bulk runs that line the slabs up are on that build too, but HSE06's edges are from an earlier one, and keep the places that they have there against the middle of r²SCAN+rVV10's gap. Indices are on the axes of each space group's standard setting. Each crystal was relaxed beforehand in r²SCAN+rVV10 in VASP. The learned potential PET-MAD ranked its faces and endings, and with D3 chose the arrangement, and but for magnetic metals and some other magnets set the film's thinning and inner displacements and each slab's far face, which DFT at first holds as they are. On earlier builds of our DFT code (PAW, 480 eV, dipole correction), r²SCAN+rVV10 first relaxed up to 6 Å on each side of the interface, and the same atoms of each slab alone, for up to three pairs of endings. The reported pair is the one that then had the highest work of separation less the cost of its two cuts, which is the potential's less what the bare slabs gain in DFT. Our DFT code's own optimiser moved every atom of the film, in the joined cell and alone, and the substrate's outer layers in the joined cell. The bare substrate stayed as it was. Band edges are those of the unstrained bulk crystals in HSE06, plus any spin–orbit shift, lined up by the atoms' potentials in each slab's middle, and followed to the interface along any field there. The spin–orbit shifts of SrBi₂Ta₂O₉ are HSE06's own, on that build. They're how far the whole zone's edges move, against the mean potential, when the coupling is turned on. The spin–orbit shifts of KNbO₃ are from r²SCAN in VASP.", "check_against_measurements": {"summary": "The valence offsets were compared with published measurements on 103 pairs, whatever face was measured, and the conduction offsets on 40, many of them derived from measured gaps. They were 0.91 and 0.93 eV off (root mean square). Half of the valence offsets were within 0.38 eV, but 19 missed by over 1 eV, and the worst by 3.9 eV. Sorted afterwards, those with a face that is said to be made neutral by a partly filled plane, or with a warning of a field, did no better than predicting no change, and those with a gap of over 6 eV were about 1.2 eV off. The work and the dipole are unchecked. About a fifth of the library was added after this comparison: most of its magnets, ordered alloys and semimetals, every crystal of over 24 atoms, and those with Pr, Nd or a noble gas.", "properties": {"valence offset": {"bar": "missed, with a mean error in a change of 0.92 eV, against a bar of 0.35 and 1.76 for predicting no change", "least_change_taken_as_resolved": "0.95 eV"}, "conduction offset": {"bar": "missed, with a mean error in a change of 0.70 eV, against a bar of 0.35 and 1.42 for predicting no change", "least_change_taken_as_resolved": "0.95 eV"}}}, "known_limit": "Our DFT code often warns that a k-mesh, which is shifted off Γ, lacks the crystal's symmetry. For 107 bulk crystals with that warning, the HSE06 gaps were within 0.1 eV of VASP's. Its effect on the slabs is untested.", "warnings": ["Only those faces of SrBi₂Ta₂O₉ that have small cells were tried, so it may have one of lower energy.", "Nothing tests how far the two crystals would react in time, or whether this interface could be grown. Other faces, endings or oxygen contents can give very different values."], "caution": "Some of these results are doubtful; see the notes after them.", "substrate": {"formula": "SrBi2Ta2O9", "space_group": "Cmc2_1", "lattice_lengths_A": [24.755, 5.533, 5.518], "face": "(100)", "cells_in_the_ending": 1, "outer_planes_before_relaxing": "O₂, Bi₂ at 1.3 Å, O₂ at 2.3 Å (the cut goes through a plane of O₄, and leaves it partly filled, with O₂)", "on_the_relaxed_bare_face": "each element's outermost atom lies at a depth of 0.0 Å for O, 1.1 Å for Bi, 4.2 Å for Ta and 6.3 Å for Sr", "hse06_gap_eV": 3.74, "r2scan_rvv10_gap_without_spin_orbit_coupling_eV": 2.91, "spin_orbit_coupling_included": true, "bare_ionisation_energy_eV": null, "bare_electron_affinity_eV": null}, "film": {"formula": "KNbO3", "space_group": "Amm2", "lattice_lengths_A": [3.965, 5.683, 5.701], "face": "(100)", "cells_in_the_ending": 2, "outer_planes_before_relaxing": "KO, Nb₂O₄ at 2.0 Å", "on_the_relaxed_bare_face": "each element's outermost atom lies at a depth of 0.0 Å for K, 0.0 Å for O and 1.8 Å for Nb", "note": "The lattice lengths are the unstrained crystal's, and the bare levels the strained film's.", "hse06_gap_eV": 3.29, "r2scan_rvv10_gap_without_spin_orbit_coupling_eV": 2.37, "spin_orbit_coupling_included": true, "bare_ionisation_energy_eV": 5.29, "bare_electron_affinity_eV": 2.0}, "fit": "2 cells of KNbO₃(100) on 1 of SrBi₂Ta₂O₉(100), with [010] along [001], in 30.5 Å² and 106 atoms; the film is strained by −2.9% and −2.9% in the plane, and started at +4.3% along its normal", "values": {"valence_offset_eV": 0.28, "conduction_offset_eV": -0.17, "work_of_separation_J_per_m2": null, "shortest_distance_across_A": 2.3, "interface_dipole_eV": null, "alignment": "straddling (type I), with the lower conduction edge in KNbO₃ and the higher valence edge in KNbO₃"}, "standard_errors": {}, "definitions": {"valence_offset_eV": "The film's valence edge less the substrate's.", "conduction_offset_eV": "The film's conduction edge less the substrate's.", "work_of_separation_J_per_m2": "The energy to part the interface into two relaxed slabs, with the film still strained.", "shortest_distance_across_A": "The shortest distance between an atom of the substrate and one of the film.", "interface_dipole_eV": "How far joining raises the film's levels against the substrate's, from where a common vacuum level puts them."}, "search": ["SrBi₂Ta₂O₉ ends, before relaxing and in one cell of its face, in O₂, Bi₂ at 1.3 Å, O₂ at 2.3 Å (the cut goes through a plane of O₄, and leaves it partly filled, with O₂)", "KNbO₃(100) is made neutral by a partly filled outer plane, and ends, before relaxing and in 2 cells of its face, in KO, Nb₂O₄ at 2.0 Å"], "other_endings": [], "bonding": "shortest distance across 2.30 Å (O–Bi, the film's atom first); contacts within 1.17 times their covalent radii and 0.7 Å of both atoms' shortest: O–Bi 3.3 per nm² at 2.30 Å, K–O 6.6 per nm² at 2.78–2.81 Å", "structure": {"cell_A": [[5.518, 0.0, 0.0], [0.0, 5.533, 0.0], [0.0, 0.0, 60.48]], "symbols": "O O Bi Bi O O Ta Ta O O O O Sr Sr O O O O O O Ta Ta O O Bi Bi O O O O Bi Bi O O Ta Ta O O O O Sr Sr O O O O Ta Ta O O O O Bi Bi O O K O Nb O O Nb O O K O K O Nb O O Nb O O K O K O Nb O O Nb O O K O K O Nb O O Nb O O K O K O Nb O O Nb O O O K", "substrate_atoms": 56, "positions_from_the_learned_potential_A": [[1.39, 0.34, 6.74], [4.15, 5.21, 6.74], [5.3, 0.95, 7.85], [2.54, 4.6, 7.84], [2.87, 0.78, 9.15], [0.11, 4.76, 9.15], [2.83, 1.35, 10.95], [0.07, 4.18, 10.95], [4.29, 2.71, 10.89], [1.53, 2.82, 10.89], [1.44, 0.04, 11.41], [4.2, 5.49, 11.41], [2.79, 4.14, 13.03], [0.03, 1.39, 13.03], [0.13, 3.92, 13.03], [2.89, 1.61, 13.03], [4.17, 5.45, 14.74], [1.41, 0.08, 14.74], [1.6, 2.88, 15.13], [4.36, 2.65, 15.13], [0.07, 4.16, 15.13], [2.83, 1.37, 15.13], [0.15, 4.5, 16.98], [2.91, 1.03, 16.98], [2.55, 4.32, 17.97], [5.3, 1.22, 17.97], [1.3, 2.82, 19.18], [4.06, 2.71, 19.18], [4.06, 5.48, 19.25], [1.3, 0.05, 19.25], [5.3, 3.98, 20.46], [2.55, 1.55, 20.46], [2.91, 3.8, 21.45], [0.15, 1.73, 21.45], [2.83, 4.14, 23.3], [0.07, 1.39, 23.3], [4.36, 5.42, 23.3], [1.6, 0.12, 23.3], [1.41, 2.85, 23.69], [4.17, 2.68, 23.69], [2.79, 1.37, 25.4], [0.03, 4.16, 25.4], [0.13, 1.16, 25.4], [2.89, 4.38, 25.4], [4.19, 2.72, 27.1], [1.45, 2.8, 27.09], [0.08, 1.42, 27.57], [2.84, 4.16, 27.52], [1.53, 0.04, 27.48], [4.28, 5.48, 27.48], [0.09, 1.74, 29.35], [2.86, 3.78, 29.38], [2.85, 1.88, 30.38], [0.09, 3.82, 31.11], [4.15, 2.56, 31.81], [1.56, 2.57, 31.81], [0.06, 2.2, 53.74], [2.81, 2.2, 53.62], [0.06, 4.97, 51.26], [1.4, 3.6, 51.58], [4.24, 3.59, 51.59], [2.82, 2.2, 51.86], [4.24, 0.8, 51.59], [1.4, 0.8, 51.58], [0.05, 2.2, 49.4], [0.06, 4.96, 49.37], [2.81, 4.97, 49.43], [2.83, 2.2, 49.25], [0.02, 4.97, 47.39], [1.49, 3.58, 47.18], [4.26, 3.55, 47.18], [2.78, 2.21, 47.39], [4.24, 0.81, 47.18], [1.5, 0.79, 47.18], [0.06, 2.19, 45.22], [0.09, 4.96, 45.1], [2.82, 4.96, 45.22], [2.85, 2.19, 45.1], [0.02, 4.97, 43.26], [1.49, 3.58, 43.04], [4.26, 3.55, 43.04], [2.78, 2.21, 43.26], [4.24, 0.81, 43.04], [1.5, 0.79, 43.04], [0.06, 2.19, 41.09], [0.09, 4.96, 40.96], [2.82, 4.96, 41.09], [2.85, 2.19, 40.96], [0.02, 4.97, 39.12], [1.49, 3.58, 38.9], [4.26, 3.55, 38.9], [2.78, 2.21, 39.12], [4.24, 0.81, 38.9], [1.5, 0.79, 38.9], [0.09, 2.21, 36.93], [0.09, 4.96, 36.86], [2.84, 4.97, 36.95], [2.86, 2.19, 36.97], [0.09, 5.01, 34.89], [1.5, 3.54, 34.88], [4.2, 3.54, 34.87], [2.85, 2.23, 35.13], [4.18, 0.79, 34.83], [1.52, 0.79, 34.83], [0.09, 4.9, 32.91], [2.85, 4.9, 32.93]], "relaxed_positions_A": [[1.39, 0.34, 6.74], [4.15, 5.21, 6.74], [5.3, 0.95, 7.85], [2.54, 4.6, 7.84], [2.87, 0.78, 9.15], [0.11, 4.76, 9.15], [2.83, 1.35, 10.95], [0.07, 4.18, 10.95], [4.29, 2.71, 10.89], [1.53, 2.82, 10.89], [1.44, 0.04, 11.41], [4.2, 5.49, 11.41], [2.79, 4.14, 13.03], [0.03, 1.39, 13.03], [0.13, 3.92, 13.03], [2.89, 1.61, 13.03], [4.17, 5.45, 14.74], [1.41, 0.08, 14.74], [1.6, 2.88, 15.13], [4.36, 2.65, 15.13], [0.07, 4.16, 15.13], [2.83, 1.37, 15.13], [0.15, 4.5, 16.98], [2.91, 1.03, 16.98], [2.55, 4.32, 17.97], [5.3, 1.22, 17.97], [1.3, 2.82, 19.18], [4.06, 2.71, 19.18], [4.06, 5.48, 19.25], [1.3, 0.05, 19.25], [5.3, 3.98, 20.46], [2.55, 1.55, 20.46], [2.91, 3.8, 21.45], [0.15, 1.73, 21.45], [2.83, 4.14, 23.3], [0.07, 1.39, 23.3], [4.36, 5.42, 23.3], [1.6, 0.12, 23.3], [1.41, 2.85, 23.69], [4.17, 2.68, 23.69], [2.79, 1.37, 25.4], [0.03, 4.16, 25.4], [0.13, 1.16, 25.4], [2.89, 4.38, 25.4], [4.19, 2.72, 27.07], [1.44, 2.81, 27.07], [0.08, 1.41, 27.51], [2.84, 4.15, 27.47], [1.55, 0.06, 27.51], [4.3, 5.47, 27.51], [0.09, 1.84, 29.32], [2.86, 3.69, 29.34], [2.87, 1.79, 30.3], [0.11, 3.66, 30.81], [4.18, 2.53, 31.71], [1.56, 2.52, 31.71], [0.14, 2.1, 53.66], [2.9, 2.1, 53.62], [0.14, 4.87, 51.21], [1.48, 3.49, 51.6], [4.32, 3.49, 51.6], [2.9, 2.1, 51.86], [4.32, 0.7, 51.6], [1.48, 0.71, 51.6], [0.14, 2.1, 49.43], [0.14, 4.87, 49.4], [2.9, 4.87, 49.44], [2.9, 2.1, 49.39], [0.14, 4.87, 47.11], [1.52, 3.49, 47.34], [4.28, 3.49, 47.34], [2.9, 2.1, 47.55], [4.28, 0.71, 47.34], [1.52, 0.71, 47.34], [0.14, 2.1, 45.26], [0.14, 4.87, 45.27], [2.9, 4.87, 45.25], [2.9, 2.1, 45.23], [0.14, 4.86, 42.98], [1.52, 3.48, 43.19], [4.28, 3.48, 43.19], [2.9, 2.1, 43.39], [4.28, 0.72, 43.18], [1.52, 0.72, 43.18], [0.14, 2.1, 41.12], [0.14, 4.86, 41.14], [2.9, 4.87, 41.11], [2.9, 2.1, 41.1], [0.14, 4.87, 38.83], [1.52, 3.48, 39.04], [4.27, 3.48, 39.03], [2.9, 2.1, 39.26], [4.27, 0.72, 39.05], [1.52, 0.72, 39.05], [0.13, 2.1, 36.94], [0.14, 4.88, 36.99], [2.89, 4.86, 36.96], [2.89, 2.08, 36.97], [0.13, 4.88, 34.62], [1.53, 3.47, 34.88], [4.25, 3.47, 34.89], [2.89, 2.11, 35.16], [4.24, 0.7, 34.83], [1.54, 0.7, 34.83], [0.13, 4.81, 32.8], [2.88, 4.74, 32.81]], "largest_force_eV_per_A": 0.015}, "notes_on_the_results": {"warnings": ["SrBi₂Ta₂O₉'s bare levels, and so the dipole, are those of its partly filled plane, and may be far from a real surface's. So may the line-up, where the crystals hardly bond.", "In the slab of KNbO₃, the elements' potentials have shifted from the bulk's by amounts that differ by 0.25 eV, and their mean places its edges.", "KNbO₃'s bare levels, and so the dipole, are those of its partly filled plane, and may be far from a real surface's. So may the line-up, where the crystals hardly bond.", "The film is thin, and has vacuum above it, so one under an electrode could keep more polarisation. Where the cell is wide enough, it may have lost its field by splitting into columns that are polarised in opposite directions, in a pattern that depends on the cell and can differ between the joined cell and the film alone. The comparison with measurements had nearly rigid films, and doesn't test a freed one.", "The comparison with measurements had no search of the whole zone, and took every spin–orbit shift from r²SCAN, so it doesn't test how the edges of SrBi₂Ta₂O₉ are found here."], "why_null": "Values of bare_ionisation_energy_eV, bare_electron_affinity_eV, work_of_separation_J_per_m2 and interface_dipole_eV that aren't known to be sound are left out."}, "run_times": ["structure search with the learned potential PET-MAD and D3 (106 atoms): 268 s on 16 vCPUs (AMD EPYC).", "r²SCAN+rVV10 potentials and edges of a bulk crystal in our DFT code, 2 runs (5 to 28 atoms): 8 to 16 s each on 16 vCPUs (AMD EPYC, Intel Xeon).", "HSE06 band edges of a bulk crystal in our DFT code (28 atoms): 33 s on 60 vCPUs (AMD EPYC).", "HSE06 band edges of a bulk crystal in our DFT code (5 atoms): 6 s on 16 vCPUs (AMD EPYC).", "r²SCAN+rVV10 relaxation of a slab in our DFT code, 3 runs (50 to 106 atoms): 107 to 1,046 s each on 16 vCPUs (Intel Xeon).", "r²SCAN+rVV10 single point of a slab in our DFT code, 3 runs (50 to 106 atoms): 39 to 523 s each on 16 vCPUs (Intel Xeon).", "r²SCAN+rVV10 single point of a slab in our DFT code, 2 runs (106 atoms): 141 to 168 s each on 16 vCPUs (Intel Xeon).", "r²SCAN+rVV10 single point of a slab in our DFT code, 3 runs (50 to 56 atoms): 80 to 150 s each on 8 vCPUs (Intel Xeon).", "potentials and band edges of a bulk crystal in our DFT code, in r²SCAN+rVV10, 2 runs (5 to 28 atoms): 11 to 16 s each on 16 vCPUs (AMD EPYC, Intel Xeon).", "r²SCAN+rVV10 relaxation of a slab in our DFT code, by its own optimiser, 2 runs (50 to 106 atoms): 47 to 445 s each on 32 vCPUs (Intel Xeon).", "HSE06 band edges of SrBi₂Ta₂O₉, at listed points and over the zone, in our DFT code (28 atoms): 77 s on 16 vCPUs (AMD EPYC).", "HSE06 band edges of SrBi₂Ta₂O₉ over the zone, without and with spin–orbit coupling, each started from r²SCAN, in our DFT code (28 atoms): 733 s on 16 vCPUs (Intel Xeon).", "HSE06 band edges of KNbO₃, at listed points and over the zone, in our DFT code (5 atoms): 11 s on 16 vCPUs (Intel Xeon)."]}